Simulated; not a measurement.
{"material": "F-43m ZnS(110) on I4₁/a BaAu₂O₄(112)", "family": "junctions of semiconductors and insulators", "design": {"substrate": "BaAu2O4", "film": "ZnS", "fit": 1}, "method": "One abrupt interface between two stoichiometric slabs in vacuum, at 0 K, with the film strained to the substrate. Indices are on the axes of each space group's standard setting. Each crystal was relaxed beforehand in r²SCAN+rVV10 in VASP. The learned potential PET-MAD ranked its faces and endings, and with D3 chose the arrangement, and but for magnetic metals and some other magnets set the film's thinning and inner displacements and each slab's far face, which DFT holds as they are. r²SCAN+rVV10 in our DFT code (PAW, 480 eV, dipole correction) relaxed up to 6 Å on each side of the interface, and the same atoms of each slab alone, for up to three pairs of endings. The values are those of the pair with the highest work of separation less the cost of its two cuts, which is the potential's less what the bare slabs gain in DFT. That pair's bare substrate is then looked up in a table, made once beforehand, of the slabs that this library's calculations relaxed for the same cut of that face. The lowest in the same cell and on the same k-mesh is taken, unless one on another mesh, or in a smaller cell that tiles this one, is clearly lower. Any with more paired anions is passed over. The table's slab is run as it stands, in this cell and on this k-mesh, and here it's 0.37 J/m² lower than the search's own. So the work of separation, the substrate's bare levels and the dipole are that slab's. The bare film is the search's own, and may not be its lowest. The field that carries the joined cell's band edges to the interface is still fitted with the search's own slab. Band edges are those of the unstrained bulk crystals in HSE06, plus any spin–orbit shift, lined up by the atoms' potentials in each slab's middle, and followed to the interface along any field there. The spin–orbit shifts of BaAu₂O₄ and ZnS are from r²SCAN in VASP.", "check_against_measurements": {"summary": "The valence offsets were compared with published measurements on 103 pairs, whatever face was measured, and the conduction offsets on 40, many of them derived from measured gaps. They were 0.91 and 0.93 eV off (root mean square). Half of the valence offsets were within 0.38 eV, but 19 missed by over 1 eV, and the worst by 3.9 eV. Sorted afterwards, those with a face that is said to be made neutral by a partly filled plane, or with a warning of a field, did no better than predicting no change, and those with a gap of over 6 eV were about 1.2 eV off. The work and the dipole are unchecked. About a fifth of the library was added after this comparison: most of its magnets, ordered alloys and semimetals, every crystal of over 24 atoms, and those with Pr, Nd or a noble gas.", "properties": {"valence offset": {"bar": "missed, with a mean error in a change of 0.92 eV, against a bar of 0.35 and 1.76 for predicting no change", "least_change_taken_as_resolved": "0.95 eV"}, "conduction offset": {"bar": "missed, with a mean error in a change of 0.70 eV, against a bar of 0.35 and 1.42 for predicting no change", "least_change_taken_as_resolved": "0.95 eV"}}}, "known_limit": "Our DFT code often warns that a k-mesh, which is shifted off Γ, lacks the crystal's symmetry. For 107 bulk crystals with that warning, the HSE06 gaps were within 0.1 eV of VASP's. Its effect on the slabs is untested.", "warnings": ["Nothing tests how far the two crystals would react in time, or whether this interface could be grown. Other faces, endings or oxygen contents can give very different values."], "caution": "Some of these results are doubtful; see the notes after them.", "substrate": {"formula": "BaAu2O4", "space_group": "I4_1/a", "lattice_lengths_A": [6.426, 6.426, 10.284], "face": "(112)", "cells_in_the_ending": 1, "outer_planes_before_relaxing": "AuO, O at 0.6 Å, O at 1.0 Å, Ba₂Au₂O₂ at 1.7 Å (the cut goes through a plane of Au₂O₂, and leaves it partly filled, with AuO)", "on_the_relaxed_bare_face": "each element's outermost atom lies at a depth of 0.0 Å for O, 0.6 Å for Au and 1.7 Å for Ba", "hse06_gap_eV": 3.0, "r2scan_rvv10_gap_without_spin_orbit_coupling_eV": 1.83, "spin_orbit_coupling_included": true, "bare_ionisation_energy_eV": 7.0, "bare_electron_affinity_eV": 3.99}, "film": {"formula": "ZnS", "space_group": "F-43m", "lattice_lengths_A": [5.37, 5.37, 5.37], "face": "(110)", "cells_in_the_ending": 1, "outer_planes_before_relaxing": "ZnS, ZnS at 1.9 Å", "on_the_relaxed_bare_face": "each element's outermost atom lies at a depth of 0.0 Å for S and 0.6 Å for Zn", "note": "The lattice lengths are the unstrained crystal's, and the bare levels the strained film's.", "hse06_gap_eV": 3.4, "r2scan_rvv10_gap_without_spin_orbit_coupling_eV": 2.7, "spin_orbit_coupling_included": true, "bare_ionisation_energy_eV": 6.77, "bare_electron_affinity_eV": 3.37}, "fit": "3 cells of ZnS(110) on 1 of BaAu₂O₄(112), with [1-1-2] along [11-1], in 62.4 Å² and 144 atoms; the film is strained by +4.3% and −2.3% in the plane and −0.8% along its normal", "values": {"valence_offset_eV": 0.5, "conduction_offset_eV": 0.9, "work_of_separation_J_per_m2": 1.52, "shortest_distance_across_A": 1.64, "interface_dipole_eV": 0.27, "alignment": "staggered (type II), with the lower conduction edge in BaAu₂O₄ and the higher valence edge in ZnS"}, "standard_errors": {}, "definitions": {"valence_offset_eV": "The film's valence edge less the substrate's.", "conduction_offset_eV": "The film's conduction edge less the substrate's.", "work_of_separation_J_per_m2": "The energy to part the interface into two relaxed slabs, with the film still strained.", "shortest_distance_across_A": "The shortest distance between an atom of the substrate and one of the film.", "interface_dipole_eV": "How far joining raises the film's levels against the substrate's, from where a common vacuum level puts them."}, "search": ["the learned potential PET-MAD, with D3's dispersion, relaxed 32 placings, and has a work of separation of 1.76 J/m² for this one, against its own bare slabs", "BaAu₂O₄ ends, before relaxing and in one cell of its face, in AuO, O at 0.6 Å, O at 1.0 Å, Ba₂Au₂O₂ at 1.7 Å (the cut goes through a plane of Au₂O₂, and leaves it partly filled, with AuO)", "ZnS ends, before relaxing and in one cell of its face, in ZnS, ZnS at 1.9 Å"], "other_endings": [], "bonding": "shortest distance across 1.64 Å (S–O, the film's atom first); contacts within 1.17 times their covalent radii and 0.7 Å of both atoms' shortest: S–O 1.6 per nm² at 1.64 Å, Zn–O 4.8 per nm² at 1.89–1.98 Å, S–Au 1.6 per nm² at 2.29 Å, S–Ba 3.2 per nm² at 3.52–3.62 Å", "structure": {"cell_A": [[6.862, 0.0, 0.0], [0.0, 9.087, 0.0], [0.0, 0.0, 51.84]], "symbols": "Au O O O O Ba Ba Au Au O O O O Au Au O O O O Ba Ba Au Au O O O O Au Au O O O O Ba Ba Au Au O O O O Au Au O O O O Ba Ba Au Au O O O O Au Au O O O O Ba Ba Au Au O O O O Au Au O O O O Ba Ba Au Au O O O O Au Zn S Zn S Zn S Zn S Zn S Zn S Zn S Zn S Zn S Zn S Zn S Zn S Zn S Zn S Zn S Zn S Zn S Zn S Zn S Zn S Zn S Zn S Zn S Zn S Zn S Zn S Zn S Zn S Zn S Zn S", "substrate_atoms": 84, "positions_from_the_learned_potential_A": [[1.65, 5.75, 7.16], [6.17, 2.38, 7.38], [0.05, 6.76, 6.58], [1.97, 8.83, 7.32], [5.02, 2.08, 8.1], [1.94, 2.26, 8.1], [5.51, 4.83, 8.13], [0.18, 8.19, 7.98], [3.59, 8.09, 8.2], [2.95, 4.79, 8.37], [5.4, 7.43, 8.84], [0.33, 0.56, 9.38], [0.76, 3.97, 9.88], [5.38, 1.22, 9.91], [1.96, 5.58, 9.99], [3.03, 7.26, 10.05], [3.5, 1.8, 10.39], [5.12, 4.17, 10.88], [0.97, 6.39, 11.52], [5.16, 6.83, 11.61], [1.71, 0.01, 11.6], [3.4, 3.42, 11.59], [6.82, 3.4, 11.61], [5.81, 0.39, 11.71], [1.69, 2.66, 12.35], [3.3, 5.09, 12.72], [3.81, 8.54, 13.29], [1.48, 5.68, 13.32], [4.91, 1.14, 13.32], [6.01, 2.82, 13.35], [6.52, 6.27, 13.93], [1.26, 8.7, 14.3], [3.98, 1.89, 14.93], [1.27, 2.27, 15.02], [4.7, 4.54, 15.02], [6.41, 7.95, 15.02], [2.98, 7.95, 15.02], [1.99, 4.93, 15.12], [4.7, 7.2, 15.75], [6.31, 0.55, 16.12], [6.82, 4.0, 16.7], [4.49, 1.14, 16.73], [1.06, 5.68, 16.73], [2.16, 7.36, 16.76], [2.67, 1.73, 17.33], [4.27, 4.16, 17.7], [0.12, 6.43, 18.34], [4.28, 6.82, 18.43], [0.84, -0.0, 18.43], [2.56, 3.41, 18.43], [5.99, 3.41, 18.43], [5.0, 0.39, 18.52], [0.85, 2.66, 19.16], [2.45, 5.09, 19.53], [2.96, 8.54, 20.1], [0.63, 5.68, 20.13], [4.06, 1.14, 20.13], [5.16, 2.82, 20.16], [5.68, 6.27, 20.74], [0.42, 8.7, 21.11], [3.06, 1.97, 21.65], [0.4, 2.36, 21.83], [3.88, 4.54, 21.89], [5.57, 7.95, 21.81], [2.13, 7.95, 21.84], [1.14, 4.99, 21.99], [3.86, 7.2, 22.55], [5.44, 0.63, 22.73], [5.99, 4.04, 23.68], [3.63, 1.15, 23.36], [0.21, 5.69, 23.64], [1.33, 7.37, 23.6], [1.8, 1.75, 24.09], [3.46, 3.97, 24.68], [6.13, 6.42, 25.3], [3.41, 6.75, 25.22], [0.06, 9.06, 25.21], [1.77, 3.25, 25.42], [5.13, 3.15, 25.47], [4.28, 0.22, 24.97], [0.06, 2.49, 26.29], [1.95, 4.81, 26.77], [2.28, 8.63, 26.73], [3.6, 1.21, 26.53], [6.75, 8.78, 44.7], [1.88, 7.9, 45.26], [2.98, 8.59, 43.35], [5.24, 7.87, 43.26], [6.43, 8.59, 41.36], [6.39, 1.82, 41.41], [2.98, 8.59, 39.51], [5.24, 7.87, 39.51], [6.41, 8.59, 37.62], [1.8, 7.87, 37.62], [2.98, 8.59, 35.74], [5.24, 7.87, 35.74], [6.41, 8.59, 33.85], [6.38, 1.82, 33.85], [3.01, 8.61, 32.01], [5.23, 7.88, 31.99], [6.36, 8.52, 30.06], [6.3, 1.79, 30.09], [2.94, 8.51, 28.5], [5.26, 7.97, 28.12], [2.18, 5.75, 44.7], [4.17, 4.87, 45.26], [5.27, 5.56, 43.35], [0.66, 4.84, 43.26], [1.85, 5.56, 41.36], [1.82, 7.88, 41.41], [5.27, 5.56, 39.51], [0.66, 4.85, 39.51], [1.84, 5.56, 37.62], [4.09, 4.85, 37.62], [5.27, 5.56, 35.74], [0.66, 4.85, 35.74], [1.84, 5.56, 33.85], [1.8, 7.87, 33.85], [5.26, 5.55, 31.92], [0.69, 4.83, 31.93], [2.08, 5.51, 30.18], [1.73, 7.79, 30.23], [6.23, 6.19, 27.16], [0.94, 4.85, 28.07], [4.46, 2.72, 44.7], [6.46, 1.85, 45.26], [0.69, 2.53, 43.35], [2.95, 1.81, 43.26], [4.14, 2.53, 41.36], [4.11, 4.85, 41.41], [0.69, 2.53, 39.51], [2.95, 1.82, 39.51], [4.13, 2.53, 37.62], [6.38, 1.82, 37.62], [0.69, 2.53, 35.74], [2.95, 1.82, 35.74], [4.13, 2.53, 33.85], [4.09, 4.85, 33.85], [0.68, 2.52, 31.96], [2.93, 1.82, 32.01], [4.13, 2.69, 30.2], [4.26, 4.93, 29.95], [0.48, 2.52, 28.21], [2.74, 1.89, 28.54]], "relaxed_positions_A": [[1.65, 5.75, 7.16], [6.17, 2.38, 7.38], [0.05, 6.76, 6.58], [1.97, 8.83, 7.32], [5.02, 2.08, 8.1], [1.94, 2.26, 8.1], [5.51, 4.83, 8.13], [0.18, 8.19, 7.98], [3.59, 8.09, 8.2], [2.95, 4.79, 8.37], [5.4, 7.43, 8.84], [0.33, 0.56, 9.38], [0.76, 3.97, 9.88], [5.38, 1.22, 9.91], [1.96, 5.58, 9.99], [3.03, 7.26, 10.05], [3.5, 1.8, 10.39], [5.12, 4.17, 10.88], [0.97, 6.39, 11.52], [5.16, 6.83, 11.61], [1.71, 0.01, 11.6], [3.4, 3.42, 11.59], [6.82, 3.4, 11.61], [5.81, 0.39, 11.71], [1.69, 2.66, 12.35], [3.3, 5.09, 12.72], [3.81, 8.54, 13.29], [1.48, 5.68, 13.32], [4.91, 1.14, 13.32], [6.01, 2.82, 13.35], [6.52, 6.27, 13.93], [1.26, 8.7, 14.3], [3.98, 1.89, 14.93], [1.27, 2.27, 15.02], [4.7, 4.54, 15.02], [6.41, 7.95, 15.02], [2.98, 7.95, 15.02], [1.99, 4.93, 15.12], [4.7, 7.2, 15.75], [6.31, 0.55, 16.12], [6.82, 4.0, 16.7], [4.49, 1.14, 16.73], [1.06, 5.68, 16.73], [2.16, 7.36, 16.76], [2.67, 1.73, 17.33], [4.27, 4.16, 17.7], [0.12, 6.43, 18.34], [4.28, 6.82, 18.43], [0.84, 0.0, 18.43], [2.56, 3.41, 18.43], [5.99, 3.41, 18.43], [5.0, 0.39, 18.52], [0.85, 2.66, 19.16], [2.45, 5.09, 19.53], [2.96, 8.54, 20.1], [0.63, 5.68, 20.13], [4.06, 1.14, 20.13], [5.16, 2.82, 20.16], [5.68, 6.27, 20.74], [0.42, 8.7, 21.11], [3.07, 1.96, 21.65], [0.41, 2.35, 21.83], [3.88, 4.54, 21.89], [5.57, 7.95, 21.8], [2.13, 7.95, 21.83], [1.13, 4.97, 21.97], [3.86, 7.2, 22.54], [5.45, 0.62, 22.74], [6.01, 4.01, 23.69], [3.64, 1.14, 23.37], [0.21, 5.68, 23.63], [1.34, 7.36, 23.58], [1.81, 1.75, 24.07], [3.47, 3.98, 24.67], [6.15, 6.42, 25.28], [3.42, 6.77, 25.22], [0.08, 9.07, 25.2], [1.78, 3.25, 25.4], [5.13, 3.16, 25.46], [4.29, 0.21, 24.97], [0.05, 2.51, 26.27], [1.96, 4.8, 26.76], [2.25, 8.62, 26.7], [3.62, 1.23, 26.54], [6.75, 8.77, 44.69], [1.88, 7.9, 45.25], [2.98, 8.58, 43.34], [5.24, 7.87, 43.25], [6.42, 8.58, 41.36], [6.39, 1.82, 41.4], [2.98, 8.58, 39.5], [5.23, 7.87, 39.5], [6.41, 8.58, 37.62], [1.8, 7.87, 37.62], [2.98, 8.58, 35.73], [5.23, 7.87, 35.73], [6.41, 8.58, 33.85], [6.38, 1.81, 33.85], [3.0, 8.6, 32.01], [5.22, 7.87, 31.98], [6.35, 8.52, 30.05], [6.29, 1.79, 30.08], [2.9, 8.5, 28.48], [5.25, 7.98, 28.09], [2.17, 5.74, 44.69], [4.17, 4.87, 45.25], [5.27, 5.55, 43.34], [0.66, 4.84, 43.25], [1.85, 5.55, 41.36], [1.82, 7.87, 41.4], [5.27, 5.55, 39.5], [0.66, 4.84, 39.5], [1.84, 5.55, 37.62], [4.09, 4.84, 37.62], [5.27, 5.55, 35.73], [0.66, 4.84, 35.73], [1.84, 5.55, 33.85], [1.8, 7.87, 33.85], [5.25, 5.54, 31.91], [0.68, 4.82, 31.92], [2.08, 5.5, 30.18], [1.72, 7.79, 30.23], [6.24, 6.2, 27.15], [0.94, 4.87, 28.05], [4.46, 2.71, 44.69], [6.45, 1.84, 45.25], [0.69, 2.53, 43.34], [2.95, 1.81, 43.25], [4.14, 2.52, 41.36], [4.1, 4.84, 41.4], [0.69, 2.53, 39.5], [2.95, 1.81, 39.5], [4.12, 2.53, 37.62], [6.38, 1.81, 37.62], [0.69, 2.53, 35.73], [2.95, 1.81, 35.73], [4.12, 2.53, 33.85], [4.09, 4.84, 33.85], [0.68, 2.51, 31.95], [2.93, 1.82, 31.99], [4.14, 2.7, 30.19], [4.26, 4.94, 29.93], [0.48, 2.53, 28.2], [2.73, 1.89, 28.54]], "largest_force_eV_per_A": 0.062}, "notes_on_the_results": {"warnings": ["Alone, the slab of BaAu₂O₄ carries a field, by which its bare levels were moved 0.13 eV.", "Alone, the slab of BaAu₂O₄ has states deep in its gap, as a face that isn't fully reconstructed does. Its bare levels, the dipole and the work may therefore be far from a real surface's, and so may the line-up where the crystals hardly bond.", "The joined cell has next to no gap in r²SCAN, so the offsets depend on how the states there are filled.", "The joined cell has rearranged, moving an atom of Zn in ZnS by 1.6 Å, and another search could end elsewhere.", "Alone, the slab of BaAu₂O₄ has rearranged, moving an atom of O by 3.3 Å. Its bare levels are that slab's, and the work is measured against it.", "The method joins the film to the table's slab again only where under 0.5 J/m² of work is left, so this joined cell is the search's own, and may not be the lowest. A lower one would have a higher work, and could have another line-up and dipole.", "The comparison with measurements had each search's own bare slabs and joined cell, so it doesn't test a work that is found this way."]}, "run_times": ["structure search with the learned potential PET-MAD and D3 (144 atoms): 311 s on 16 vCPUs (Intel Xeon).", "r²SCAN+rVV10 potentials and edges of a bulk crystal in our DFT code, 2 runs (2 to 14 atoms): 4 to 7 s each on 16 vCPUs (AMD EPYC).", "HSE06 band edges of a bulk crystal in our DFT code, 2 runs (2 to 14 atoms): 9 to 18 s each on 16 vCPUs (Intel Xeon).", "r²SCAN+rVV10 relaxation of a slab in our DFT code, 3 runs (60 to 144 atoms): 40 to 515 s each on 16 vCPUs (AMD EPYC, Intel Xeon).", "r²SCAN+rVV10 single point of a slab in our DFT code, 3 runs (60 to 144 atoms): 33 to 326 s each on 16 vCPUs (AMD EPYC).", "r²SCAN+rVV10 single point of the table's slab in our DFT code (84 atoms): 96 s on 16 vCPUs (AMD EPYC).", "HSE06 band edges of BaAu₂O₄, at listed points and over the zone, in our DFT code (14 atoms): 23 s on 16 vCPUs (Intel Xeon).", "HSE06 band edges of ZnS, at listed points and over the zone, in our DFT code (2 atoms): 8 s on 16 vCPUs (AMD EPYC)."]}